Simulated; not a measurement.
{"formula": "TaSbO5", "space_group": "P2_1/m", "property": "orbital make-up of the electronic states", "method": {"name": "r²SCAN, with Löwdin's projections of the states", "program": "our DFT code", "known_error": "In our tests on 61 crystals, our DFT code and VASP agreed within 0.05 eV on a centre and 1 point on a share nine times in ten, but another choice of orbitals often changes a share by 10 to 60% of itself, and typically moves a centre by 0.1 eV, or by 0.3 for an early metal's d and 0.7 for a metal's p."}, "notes": ["Our DFT code projects the states on free atoms' orbitals, made orthogonal by Löwdin's method, and our own script averages over energy, so counts and shares are approximate.", "A shell's centre is the mean energy of the middle 80% of its filled states, over all its element's atoms, and its marks are the means around their 10% and 90% points. Its count includes its share of the bonds, so a formally empty shell has one too.", "What a shell has below the lowest energy that is counted, as in the 2s bands of N, O and F, is left out, so its count can be short.", "Energies are from the valence-band top, and states are counted down to −12 eV, or −17 for Sb 5s. A shell may have gaps between its marks, so its centre is a mean and needn't be a level. Weight in a distant band can pull a mark far out, and the centre too.", "The shares of the highest filled and the lowest empty state are means over any states that are degenerate with them. Those within 0.3 eV can differ, since a flatter band nearby can outweigh that state.", "The rest of the states lies in shells that aren't named, such as most elements' outer s, or in no orbital, as between the atoms. Most metals' empty p shells aren't projected on, so their neighbours' counts and shares take in part of that weight.", "These states are calculated without spin–orbit coupling, which would split Sb 5p and Ta 5d.", "The remaining notes are on the crystal's structure and ground state.", "In a wide-gap oxide of Ti, V, Nb, Ta, Mo or W, the gap in r²SCAN is typically 0 to 15% below the measured edge of absorption, by our tests."], "caution": "The crystal's structure or ground state is in some doubt; see the notes after the results.", "structure": {"cell": {"a": 7.065, "b": 5.716, "c": 12.05, "beta": 91.36}, "sites": [["Ta", "2e", 0.1449, 0.25, 0.9394], ["Ta", "2e", 0.3424, 0.25, 0.4497], ["Sb", "2e", 0.5418, 0.25, 0.1582], ["Sb", "2e", 0.9781, 0.25, 0.6496], ["O", "2a", 0, 0, 0], ["O", "2d", 0.5, 0, 0.5], ["O", "2e", -0.0191, 0.25, 0.8045], ["O", "2e", 0.2248, 0.25, 0.5992], ["O", "2e", 0.3231, 0.25, 0.0684], ["O", "2e", 0.4595, 0.25, 0.3033], ["O", "4f", 0.1449, 0.0191, 0.3971], ["O", "4f", 0.3148, 0.0158, 0.8634]], "relaxed_in": "r²SCAN", "starting_structure": "a guess, made by putting other elements into another crystal's structure, and relaxing or resizing it with learned potentials"}, "values": {"filled_shells": {"Ta 5d": {"electrons_per_atom": 2.3, "centre_eV": -3.71, "lower_mark_eV": -6.0, "upper_mark_eV": -2.1}, "Sb 5s": {"electrons_per_atom": 0.6, "centre_eV": -7.96, "lower_mark_eV": -8.3, "upper_mark_eV": -6.2}, "Sb 5p": {"electrons_per_atom": 1.1, "centre_eV": -4.19, "lower_mark_eV": -5.5, "upper_mark_eV": -1.6}, "O 2p": {"electrons_per_atom": 5.0, "centre_eV": -2.27, "lower_mark_eV": -5.4, "upper_mark_eV": -0.6}}, "shares_within_0.3_eV_of_the_valence_band_top_percent": {"O 2p": 98, "the rest": 1}, "shares_within_0.3_eV_of_the_conduction_band_bottom_percent": {"Ta 5d": 33, "Sb 5s": 28, "O 2p": 18, "Sb 5p": 2, "the rest": 18}, "shares_of_the_highest_filled_state_percent": {"O 2p": 99, "the rest": 1}, "shares_of_the_lowest_empty_state_percent": {"Sb 5s": 29, "Ta 5d": 23, "O 2p": 18, "Sb 5p": 2, "the rest": 28}}, "ground_state": {"method": "r²SCAN", "program": "our DFT code", "energy_above_hull_meV_per_atom": 155, "magnetic_order": "none"}, "notes_on_the_results": {"notes": ["The remaining notes are on the crystal's structure and ground state.", "The crystal lies 155 meV per atom above another structure of this formula, one from our own calculations in space group Cc."]}, "run_times": {"this_property": ["Our DFT code, r²SCAN single point with density of states (28 atoms, 60 k-points, 400-point k-mesh for the density of states): 87 s on 16 vCPUs (Intel Xeon)."]}}